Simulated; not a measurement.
{"formula": "SrPd2InGe", "space_group": "P4/nmm", "property": "Bader charges", "method": {"name": "r²SCAN, with Bader's analysis of the density", "program": "our DFT code", "known_error": "In our tests on over 100 crystals, our DFT code's and VASP's mean charges of an element differed by 0.01 e in the median, and by about 0.3 e at most, in perchlorates, where our DFT code's match a calculation with all the electrons."}, "notes": ["Sites are numbered by element in the order of the structure's list, and are given only where an element's atoms differ by 0.05 e or more.", "A Bader charge is not an oxidation state: in a salt it's usually smaller, and in an alloy it also counts how the atoms share the space.", "Our own script averages the atoms' charges, and gives any maximum of the density on a bond between two like atoms of a non-metal or metalloid to those atoms.", "Electrons between the atoms, as in an electride, count as an atom's unless the density has a maximum there."], "values": {"mean_charges_e": {"Sr": 1.42, "Pd": -0.79, "In": 0.19, "Ge": -0.03}, "charges_of_unlike_sites_e": {"Pd1": -0.6, "Pd2": -0.99}, "mean_basin_volumes_Å3": {"Sr": 18.7, "Pd": 23.1, "In": 22.5, "Ge": 19.1}}, "structure": {"origin_choice": 2, "cell": {"a": 4.447, "c": 10.773}, "sites": [["Sr", "2c", 0.25, 0.25, 0.2342], ["Pd", "2a", 0.75, 0.25, 0], ["Pd", "2c", 0.25, 0.25, 0.6547], ["In", "2b", 0.75, 0.25, 0.5], ["Ge", "2c", 0.25, 0.25, 0.8867]], "relaxed_in": "r²SCAN", "starting_structure": "a guess, made by putting other elements into another crystal's structure, and relaxing or resizing it with learned potentials"}, "ground_state": {"method": "r²SCAN", "program": "our DFT code", "energy_above_hull_meV_per_atom": 0, "magnetic_order": "none"}, "run_times": {"this_property": ["Our DFT code, r²SCAN single point with Bader charges (10 atoms, 384 k-points): 26 s on 4 vCPUs (AMD EPYC)."]}}